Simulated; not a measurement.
{"material": "amorphous As₃₉Ge₁₃S₄₈", "family": "chalcogenide glasses", "design": {"Ge": 13, "As": 39, "Sb": 0, "Si": 0, "Ga": 0, "chalcogens": {"S": 100}}, "nominal_atomic_percent": {"As": 39, "Ge": 13, "S": 48.0}, "method": "One small cell of this glass, which a learned potential quenched from the melt. r²SCAN-D3 in the DFT code relaxed the atoms without spin, in a cell whose volume the potential had set, and HSE06 was run on the result. A gap lies between a cell's highest filled and lowest empty levels at Γ. The gap without tail states leaves about four orbitals per hundred atoms out of each band. The formation energy is from the elements' crystals, with no correction. The quench is many orders of magnitude faster than any real melt's, and the glass has no hydrogen or pores, so a deposited film may be denser or lighter. This composition may crystallise or unmix when it is really melted. In tests r²SCAN-D3 lowered the potential's resting cells by 20 to 75 meV/atom, so the potential's structures are approximate.", "check_against_measurements": "None of these values has been checked against measurements.", "atoms_in_the_cell": {"As": 32, "Ge": 11, "S": 39}, "shows_crystalline_order": false, "formation_energy_ev_per_atom": -0.116, "r2scan_gap_ev": 1.267, "r2scan_gap_without_tail_states_ev": 2.045, "hse06_gap_ev": 1.777, "hse06_gap_without_tail_states_ev": 2.572, "relaxation": {"converged": true, "steps": 11, "energy_change_ev": -1.238, "largest_force_left_ev_per_angstrom": 0.05}, "structure_from_the_learned_potential": {"cubic_cell_side_angstrom": 13.149, "positions_angstrom": {"As": [[9.436, 5.858, 7.823], [9.685, 1.655, 7.203], [11.729, 0.253, 7.804], [13.093, 6.958, 11.64], [2.207, 6.221, 12.453], [9.545, 10.248, 4.504], [0.837, 2.512, 12.192], [5.605, 9.687, 7.042], [9.716, 6.404, 12.388], [7.091, 4.462, 1.458], [6.415, 0.992, 1.902], [2.655, 4.415, 7.483], [3.299, 0.868, 8.318], [11.784, 5.143, 12.476], [4.002, 3.526, 0.332], [8.506, 9.401, 13.008], [7.935, 8.664, 10.66], [3.14, 1.542, 12.292], [10.486, 12.52, 3.748], [1.634, 4.205, 0.733], [12.242, 4.834, 6.219], [7.991, 12.119, 6.75], [5.465, 12.069, 6.667], [4.489, 2.529, 2.572], [6.569, 6.566, 11.171], [10.504, 6.538, 5.602], [3.898, 11.874, 4.624], [12.693, 3.165, 3.208], [10.734, 11.387, 10.011], [1.477, 2.192, 7.204], [8.763, 0.658, 5.115], [5.598, 11.672, 12.711]], "Ge": [[0.777, 8.065, 1.885], [6.149, 4.361, 8.393], [0.088, 10.644, 12.325], [6.172, 9.444, 4.677], [3.142, 9.509, 7.047], [13.074, 0.872, 0.66], [0.638, 1.076, 3.89], [3.861, 2.44, 10.117], [0.454, 8.122, 4.867], [8.22, 7.593, 2.653], [2.992, 11.141, 10.369]], "S": [[7.863, 11.527, 12.749], [11.817, 8.276, 6.253], [8.113, 2.451, 1.663], [1.564, 0.217, 2.038], [6.997, 7.395, 4.519], [6.062, 2.934, 10.134], [2.342, 1.8, 5.157], [2.296, 10.953, 12.52], [2.716, 4.343, 9.75], [2.769, 7.608, 0.999], [8.071, 0.542, 8.364], [10.002, 7.736, 10.54], [11.896, 12.185, 0.087], [5.728, 4.283, 3.273], [12.432, 12.701, 4.897], [7.534, 10.934, 3.702], [5.973, 0.796, 12.826], [2.638, 9.222, 9.238], [10.085, 8.874, 2.776], [11.263, 4.561, 8.261], [8.943, 5.493, 2.319], [5.187, 11.637, 10.467], [0.685, 9.764, 3.337], [8.254, 5.024, 11.307], [7.981, 4.275, 7.056], [2.32, 7.653, 6.053], [5.887, 6.492, 9.01], [1.801, 12.847, 9.524], [4.688, 3.665, 6.839], [6.858, 8.361, 1.021], [12.461, 8.585, 0.176], [0.123, 6.485, 3.317], [11.404, 0.404, 10.047], [10.851, 11.322, 7.725], [11.277, 3.165, 4.992], [2.246, 11.334, 6.121], [11.44, 2.048, 1.71], [12.716, 10.297, 10.191], [4.261, 9.863, 3.611]]}}, "structure_relaxed_by_dft": {"cubic_cell_side_angstrom": 13.149, "positions_angstrom": {"As": [[9.318, 5.76, 7.664], [9.7, 1.421, 7.318], [11.882, 0.18, 7.738], [13.138, 6.963, 11.611], [2.163, 6.102, 12.501], [9.491, 10.178, 4.566], [0.953, 2.481, 12.098], [5.619, 9.602, 7.201], [9.814, 6.579, 11.911], [7.165, 4.516, 1.41], [6.514, 1.122, 1.847], [2.49, 4.395, 7.44], [3.177, 0.895, 8.37], [11.807, 5.181, 12.174], [4.028, 3.572, 0.318], [8.489, 9.285, 12.799], [7.823, 8.708, 10.459], [3.281, 1.563, 12.26], [10.25, 12.465, 3.773], [1.628, 4.088, 0.745], [12.014, 4.586, 6.072], [7.945, 11.882, 6.794], [5.441, 11.991, 6.917], [4.593, 2.661, 2.557], [6.575, 6.512, 10.896], [10.522, 6.476, 5.457], [3.868, 11.945, 4.878], [12.369, 3.098, 3.265], [10.802, 11.546, 10.099], [1.299, 2.19, 7.436], [8.61, 0.537, 5.269], [5.761, 11.885, 12.781]], "Ge": [[0.871, 8.158, 2.039], [6.101, 4.366, 8.08], [0.198, 10.655, 12.448], [6.088, 9.398, 4.8], [3.16, 9.48, 7.201], [0.063, 0.945, 0.664], [0.33, 1.064, 4.032], [3.852, 2.55, 10.059], [0.49, 8.076, 5.009], [8.201, 7.676, 2.554], [3.062, 11.165, 10.484]], "S": [[7.97, 11.505, 12.732], [11.894, 8.05, 6.422], [8.207, 2.534, 1.865], [1.549, 0.397, 2.269], [7.011, 7.398, 4.426], [6.061, 3.009, 9.863], [2.033, 1.656, 5.352], [2.411, 10.891, 12.636], [2.771, 4.511, 9.653], [2.747, 7.528, 1.018], [8.311, 0.112, 8.559], [9.925, 8.003, 10.106], [12.042, 12.204, 0.225], [5.776, 4.435, 3.21], [12.207, 12.555, 4.939], [7.46, 10.908, 3.863], [6.208, 0.973, 12.734], [2.722, 9.215, 9.414], [10.022, 8.959, 2.684], [11.168, 4.473, 8.135], [9.005, 5.626, 2.196], [5.261, 11.639, 10.547], [0.789, 9.784, 3.565], [8.354, 5.108, 10.994], [7.906, 4.195, 6.74], [2.37, 7.635, 6.184], [6.036, 6.513, 8.665], [1.819, 12.875, 9.755], [4.533, 3.76, 6.603], [6.835, 8.364, 0.915], [12.599, 8.743, 0.368], [0.21, 6.507, 3.42], [11.519, 0.519, 10.011], [11.11, 11.197, 7.869], [10.73, 3.062, 4.868], [2.221, 11.314, 6.343], [11.415, 2.02, 1.536], [12.784, 10.321, 10.372], [4.248, 10.06, 3.711]]}}, "run_times": ["a learned potential's quench at 0.5 K/ps in LAMMPS, 4 melts to a run, 4 runs (400 atoms): 6,453 to 6,578 s each on 4 vCPUs (AMD EPYC).", "a learned potential's quench of 6 small cells in LAMMPS (82 atoms): 279 s on 4 vCPUs (AMD EPYC).", "r²SCAN-D3 relaxation, 6 runs (77 to 83 atoms): 130 to 197 s each on 16 vCPUs (AMD EPYC, Intel Xeon).", "r²SCAN-D3 single point, 6 runs (77 to 83 atoms): 6 to 21 s each on 16 vCPUs (AMD EPYC, Intel Xeon).", "HSE06 single point, 6 runs (77 to 83 atoms): 21 to 73 s each on 16 vCPUs (AMD EPYC, Intel Xeon)."]}